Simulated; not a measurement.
{"reaction": "Al(CH3)2Cl + H → Al(CH3)2 + HCl", "what": "Abstraction in the gas: H takes Cl from Al.", "about": "One reaction of two uncharged molecules in the gas. The first is a precursor for atomic layer or chemical vapour deposition, a fragment of one or the product of its earlier exchanges, and the other a co-reactant, etchant, by-product or radical that it may meet. Such reactions run where doses overlap, and are only analogues of those on a surface. The reaction was listed by rule, so the same pair may react faster in another way, and its molecules may never have been made. Each is taken as a monomer, though some, such as BH3 and many of Al's, dimerise. Formulas show which atoms are joined, and no multiple bonds.", "method": {"program": "PySCF 2.15.1, in Gaussian basis sets with density fitting. Elements beyond Kr have scalar-relativistic core potentials, and lighter ones no relativity.", "search": "The learned potential OrbMol-v2 searched each molecule's shapes, conformers and spins. It sought the path from random guesses with the bonds half made, and by drawing the free molecules together, and followed each saddle down on both sides. Isomers of one complex are taken to interconvert freely.", "structures": "The lowest few forms of each molecule and the lowest path's saddles were relaxed in ωB97X-D3(BJ), in def2-TZVP with def2-SVP on C and H. So were that path's intermediates, and the reactants' complex and the deepest one where the potential binds them by over 34 kJ/mol, in one whole spin. That functional also gave the harmonic vibrations (by finite differences), the dipoles, the Mayer bond orders and the Hirshfeld charges, whose free atoms are spherical, spin-restricted Hartree–Fock ones.", "energies": "Single points on those structures in def2-TZVPD, with no counterpoise correction. ωB97M-V is the main method, and each molecule has the spin that is lowest in it. Open shells are unrestricted, and so is a singlet saddle, pair's complex or molecule with a partly filled d shell, where ωB97X-D3(BJ) finds that lower. Those states were tested for stability only in that functional, from which the others start. The d⁰ molecules of Cr, Ru and Os were tested too, unless a doubt says otherwise, but are taken as open shells only where all four functionals prefer that by 8 kJ/mol or more, since exact exchange favours it. Other singlet molecules are restricted and untested. r²SCAN has no exact exchange, and usually puts barriers too low. Spin–orbit coupling is left out, but for the levels of free O, OH and halogen atoms, which are from separate first-order PBE0 runs in our DFT code.", "CCSD(T)": "On restricted Hartree–Fock orbitals with a frozen core, in def2-TZVPP, plus MP2's change on going to def2-QZVPP. It isn't extrapolated to a complete basis. Transition metals' outer s and p shells, and the d shells of Ga to Br and In to I, are correlated in these valence bases with no counterpoise correction, which overbinds their saddles and complexes (by up to 26 kJ/mol, or 39%, in a few tests in MP2).", "thermal_terms": "Ideal gases at 1 bar, of rigid rotors with unscaled harmonic vibrations, each in one conformer. The entropy of modes under about 100 cm⁻¹ is damped by Grimme's formula. All the methods share these terms.", "rates": "Transition-state theory from the free reactants over each saddle, with Eckart's tunnelling. That is in series with their meeting, as hard spheres 5 Å across, and with the products' parting, by detailed balance with such a meeting (or for a single product, with its falling apart at kT/h). They're forward rates, in the limit of high pressure, with any complex in a steady state. An error of 10 kJ/mol changes one eightfold at 300 °C. The shared entropies' error can be tenfold too, and isn't in the spread."}, "known_errors": ["Against measurements on small molecules, ωB97M-V missed three of our five marks. Its reaction enthalpies are off by 7 kJ/mol on average (8%) in 27 cases with no transition metal, which passed, and by 20 (24%) in 14 with one, which missed. Its 16 rates of abstraction are off threefold on average, which passed. Its 12 other rates are off twentyfold, and their changes between like cases by 106%, which missed. The worst are its only two of transition metals: Ti(NMe2)4 with NH3 is ten million times too slow, for no known reason, and Fe(CO)4 with H2, which changes spin, 20,000 times too fast. Its 20 activation energies are off by 7 kJ/mol (42%), which missed. In that order CCSD(T), which lacks that Ti case, is off by 6%, 16%, elevenfold, eightfold and 21%. Four more cases have no calculated rate. Nearly all the rates are of silanes and germanes, and none is of Mo, W, Ru, Rh or Ir, nor of an exchange between centres, a silylation, an addition to an oxo or a transfer of O.", "In 47 random cases with a rate, most of them small, a separate search from other random starts gave one over ten times higher in 1 (2%), by 300,000 times, and over ten times lower in 2.", "DFT refines only the potential's lowest saddle for a stage, unless that fails. "], "molecules": {"Al(CH3)2Cl": {"spin": "singlet", "reacting_bonds": ["Al–Cl 2.11 Å, order 1.14"], "charges_e": ["Al +0.58"], "dipole_D": 2.18, "symmetry_number": 2}, "H": {"spin": "doublet", "dipole_D": 0.0, "symmetry_number": 1}, "Al(CH3)2": {"spin": "doublet", "charges_e": ["Al +0.37"], "dipole_D": 0.54, "symmetry_number": 2}, "HCl": {"spin": "singlet", "reacting_bonds": ["H–Cl 1.28 Å, order 0.99"], "dipole_D": 1.26, "symmetry_number": 1}}, "reaction_enthalpy_at_298_K_kJ_mol": {"ωB97M-V": 92.5, "PW6B95-D3(BJ)": 81.5, "PBE0-D3(BJ)": 80.1, "r²SCAN-D4": 80.3, "CCSD(T)": 83.4, "range": "12.4 kJ/mol, 15% of their mean size", "signs": "agree"}, "of_which_zero_point_kJ_mol": 10.7, "reaction_entropy_at_298_K_J_mol_K": 34.1, "ωB97M-V_reaction_free_energy_at_1_bar_kJ_mol": {"100 °C": 79.7, "200 °C": 76.4, "300 °C": 73.3, "400 °C": 70.4}, "paths": [{"whole_spin": "doublet", "tries": 240, "path": "The lowest found. A lower one may exist.", "stages": [{"saddle_between": "the reactants' complex and the products' complex, by descents in DFT", "imaginary_mode_cm-1": "276i", "enthalpy_over_the_free_reactants_at_298_K_kJ_mol": {"ωB97M-V": 81.2, "PW6B95-D3(BJ)": 66.3, "PBE0-D3(BJ)": 59.3, "r²SCAN-D4": 53.0, "CCSD(T)": 74.8, "range": "28.2 kJ/mol, 42% of their mean size", "signs": "agree"}, "of_which_zero_point_kJ_mol": 12.3, "entropy_at_298_K_J_mol_K": -90.3, "parting": ["Al–Cl 2.83 Å, order 0.27"], "forming": ["H–Cl 1.34 Å, order 0.79"], "other_bonds_between_the_two": ["Al–H 2.20 Å, order 0.21"], "charge_on_the_first_reactants_atoms_e": -0.08, "spin_on_them": 0.9, "structure_Å": "Al 0.00 0.00 0.00; C 1.77 0.67 0.50; H 1.89 0.83 1.58; H 1.97 1.63 -0.01; H 2.55 -0.04 0.18; C -0.63 -0.02 -1.85; H -1.71 -0.21 -1.95; H -0.11 -0.80 -2.43; H -0.41 0.95 -2.34; Cl -1.68 1.98 1.13; H -1.56 0.67 1.39"}], "lowest_complexes_found": [{"what": "the reactants' complex", "enthalpy_over_the_free_reactants_at_298_K_kJ_mol": {"ωB97M-V": -30.9, "PW6B95-D3(BJ)": -38.2, "PBE0-D3(BJ)": -33.9, "r²SCAN-D4": -50.8, "range": "19.9 kJ/mol, 52% of their mean size", "signs": "agree"}, "entropy_at_298_K_J_mol_K": -81.0, "parting": ["Al–Cl 2.12 Å, order 1.10"], "forming": ["H–Cl 3.15 Å, order 0.00"], "other_bonds_between_the_two": ["Al–H 1.59 Å, order 0.94"], "charge_on_the_first_reactants_atoms_e": 0.17, "spin_on_them": 0.97}]}], "rates": {"°C": [100, 200, 300, 400], "log10_rate_constant_cm3_per_molecule_and_s": {"ωB97M-V": [-22.5, -20.0, -18.4, -17.2], "PW6B95-D3(BJ)": [-20.5, -18.4, -17.0, -16.1], "PBE0-D3(BJ)": [-19.6, -17.6, -16.4, -15.5], "r²SCAN-D4": [-19.0, -17.0, -15.9, -15.1], "CCSD(T)": [-21.6, -19.3, -17.8, -16.7], "range": [3.5, 3.0, 2.5, 2.1]}, "ωB97M-V_log10_chance_per_collision": [-13.9, -11.4, -9.8, -8.7], "ωB97M-V_limited_at_300_°C_by": "a saddle", "ωB97M-V_tunnelling_factor_at_the_highest_saddle": [1.0, 1.0, 1.0, 1.0]}, "run_times": ["search over shapes, conformers and spins, with the learned potential OrbMol-v2, 3 runs (2 to 10 atoms): 10 to 28 s each on 4 vCPUs (AMD EPYC).", "ωB97X-D3(BJ) relaxations and vibrations, and single points in four functionals, in PySCF, 4 runs (1 to 10 atoms): 3 to 219 s each on 4 vCPUs (AMD EPYC).", "search for a reaction's path, with the learned potential OrbMol-v2, 2 runs (11 atoms): 227 to 362 s each on 16 vCPUs (AMD EPYC).", "ωB97X-D3(BJ) saddle search and vibrations, and single points in four functionals, in PySCF (11 atoms): 987 s on 4 vCPUs (AMD EPYC).", "ωB97X-D3(BJ) relaxation of a complex, its vibrations, and single points in four functionals, in PySCF (11 atoms): 409 s on 4 vCPUs (AMD EPYC).", "CCSD(T) in a triple-zeta basis, and MP2 in that and a quadruple-zeta one, in PySCF, 3 runs (9 to 11 atoms): 167 to 738 s each on 8 vCPUs (AMD EPYC).", "CCSD(T) in a triple-zeta basis, and MP2 in that and a quadruple-zeta one, in PySCF, 2 runs (1 to 2 atoms): 2 to 4 s each on 4 vCPUs (AMD EPYC)."]}